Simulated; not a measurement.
{"material": "Pm-3m LuMg(110) on P-4m2 Si₃Ge(112) [diamond structure (110)]", "family": "metals on semiconductors and insulators", "design": {"substrate": "Si3Ge", "film": "LuMg", "fit": 1}, "method": "One abrupt interface between two stoichiometric slabs in vacuum, at 0 K, with the film strained to the substrate. Indices are on the axes of each space group's standard setting. Each crystal was relaxed beforehand in r²SCAN+rVV10 in VASP. The learned potential PET-MAD ranked its faces and endings, and with D3 chose the arrangement, and but for magnetic metals and some other magnets set the film's thinning and inner displacements and each slab's far face, which DFT holds as they are. r²SCAN+rVV10 in our DFT code (PAW, 480 eV, dipole correction) relaxed up to 6 Å on each side of the interface, and the same atoms of each slab alone, for up to three pairs of endings. The values are those of the pair with the highest work of separation less the cost of its two cuts, which is the potential's less what the bare slabs gain in DFT. Band edges are those of the unstrained bulk crystals in HSE06, plus any spin–orbit shift from r²SCAN in VASP, lined up by the atoms' potentials in each slab's middle, and followed to the interface along any field there.", "check_against_measurements": {"summary": "The barriers were compared with published measurements on 249 pairs, whatever face was measured and with a pair's two barriers related by its measured gap, and were 0.45 eV off for electrons and 0.53 for holes (root mean square), with the largest misses on wide gaps. Their differences between two substrates under one metal beat predicting none, though for electrons only narrowly without the gaps of over 5 eV, but those between two metals on one substrate didn't: they were 0.44 eV off against 0.38, though 70% of those measured at 0.2 eV or more had the right sign. The works were compared with those of 62 pairs, mostly from liquid drops on ceramics or glass and then raised by 28% (the median by which the solid metals' calculated surface energies exceed their liquids' measured surface tensions), and were 0.76 J/m² too high on average, most of all on nitrides, SiC and diamond, and their differences were worse than predicting none (1.04 against 0.54 J/m²). The dipole is unchecked. Where two metals' barriers were calculated to differ by 0.65 eV or more, the measured difference was typically a third of that, so a ranking of metals is the calculation's, and may not hold in real contacts. The 25 electron barriers that were calculated at 0.6 eV or less, with 1.5 eV or more for holes, were 0.5 eV too low on average. About a fifth of the library was added after this comparison: most of its magnets, ordered alloys and semimetals, every crystal of over 24 atoms, and those with Pr, Nd or a noble gas. Eleven electron barriers with those metals, seven of them Cr's, were then 0.77 eV off, or 0.43 without Cr on BN, which was 2.2 eV too low. Three more were stopped unfinished.", "properties": {"electron barrier": {"bar": "missed, with an error in a change of substrate of 0.63 eV, against a bar of 0.40 and 1.31 for predicting no change", "least_change_taken_as_resolved": "0.65 eV"}, "hole barrier": {"bar": "missed, with an error in a change of substrate of 0.80 eV, against a bar of 0.40 and 1.71 for predicting no change", "least_change_taken_as_resolved": "0.8 eV"}}, "failed": {"a barrier's change between two metals on one substrate": "an error of 0.44 eV, against a bar of 0.40 and 0.38 for predicting no change", "work of separation": "an error in a change of 1.04 J/m², against a bar of 0.45 and 0.54 for predicting no change"}}, "known_limit": "Against measurements of liquid metals on crystals with a gap, this method's works of separation did worse than predicting no change. They are those of ideal, clean faces, and can be many times the measured ones, above all on diamond, SiC and nitrides. Where our DFT code holds a lanthanide's 4f shell in the core, it uses pslibrary's PAW files with an added f projector. That projector was set by agreement with VASP, so a repeat in VASP isn't wholly independent.", "warnings": ["The 4f electrons of Lu are held in the core, as for a trivalent atom, by pslibrary's PAW files with an added f projector that was set by agreement with VASP.", "Si₃Ge is a small ordered cell, which stands for a crystal whose mixed atoms are usually disordered. Its gap and band edges may differ from a random one's by a few tenths of an eV.", "Nothing tests how far the two crystals would react in time, or whether this interface could be grown. Other faces, endings or oxygen contents can give very different values."], "caution": "Some of these results are doubtful; see the notes after them.", "substrate": {"formula": "Si3Ge", "space_group": "P-4m2", "lattice_lengths_A": [3.868, 3.868, 5.496], "face": "(112)", "cells_in_the_ending": 1, "outer_planes_before_relaxing": "Si₃Ge, Si₃Ge at 2.0 Å", "on_the_relaxed_bare_face": "each element's outermost atom lies at a depth of 0.0 Å for Ge and 0.3 Å for Si", "hse06_gap_eV": 0.82, "r2scan_rvv10_gap_without_spin_orbit_coupling_eV": 0.47, "spin_orbit_coupling_included": true, "bare_ionisation_energy_eV": 5.25, "bare_electron_affinity_eV": 4.42}, "film": {"formula": "LuMg", "space_group": "Pm-3m", "lattice_lengths_A": [3.71, 3.71, 3.71], "face": "(110)", "cells_in_the_ending": 1, "outer_planes_before_relaxing": "LuMg, LuMg at 2.6 Å", "on_the_relaxed_bare_face": "each element's outermost atom lies at a depth of 0.0 Å for Mg and 0.2 Å for Lu", "note": "The lattice lengths are the unstrained crystal's, and the bare levels the strained film's.", "bare_work_function_eV": 3.69}, "fit": "2 cells of LuMg(110) on 1 of Si₃Ge(112), with [1-10] along [1-10], in 42.4 Å² and 72 atoms; the film is strained by +4.5% and +4.3% in the plane and −2.0% along its normal", "values": {"electron_barrier_eV": 0.28, "hole_barrier_eV": 0.54, "work_of_separation_J_per_m2": 2.97, "shortest_distance_across_A": 2.72, "interface_dipole_eV": -1.02}, "standard_errors": {}, "definitions": {"electron_barrier_eV": "The substrate's conduction edge less the Fermi level.", "hole_barrier_eV": "The Fermi level less the substrate's valence edge.", "work_of_separation_J_per_m2": "The energy to part the interface into two relaxed slabs, with the film still strained.", "shortest_distance_across_A": "The shortest distance between an atom of the substrate and one of the film.", "interface_dipole_eV": "How far joining raises the film's levels against the substrate's, from where a common vacuum level puts them."}, "search": ["the learned potential PET-MAD, with D3's dispersion, relaxed 32 placings, and has a work of separation of 2.97 J/m² for this one", "Si₃Ge ends, before relaxing and in one cell of its face, in Si₃Ge, Si₃Ge at 2.0 Å", "LuMg ends, before relaxing and in one cell of its face, in LuMg, LuMg at 2.6 Å", "Si₃Ge's indices are on its ordered cell's axes, and its (112) is the (110) face of its parent diamond structure", "the far face of Si₃Ge, away from the interface, is capped with hydrogen, which the count of atoms includes"], "other_endings": [], "bonding": "shortest distance across 2.72 Å (Mg–Si, the film's atom first); contacts within 1.17 times their covalent radii and 0.7 Å of both atoms' shortest: Mg–Si 11.8 per nm² at 2.72–2.84 Å, Mg–Ge 2.4 per nm² at 2.73 Å, Lu–Ge 4.7 per nm² at 2.93–2.94 Å, Lu–Si 14.1 per nm² at 2.93–3.29 Å", "structure": {"cell_A": [[5.47, 0.0, 0.0], [0.0, 7.754, 0.0], [0.0, 0.0, 48.0]], "symbols": "Si Ge Si Si Si Ge Si Si Si Ge Si Si Si Ge Si Si Si Ge Si Si Si Ge Si Si Si Ge Si Si Si Ge Si Si Si Ge Si Si Si Ge Si Si Si Ge Si Si Si Ge Si Si H H H H Lu Mg Lu Mg Lu Mg Lu Mg Lu Mg Lu Mg Lu Mg Lu Mg Lu Mg Lu Mg", "substrate_atoms": 52, "positions_from_the_learned_potential_A": [[1.41, 3.8, 7.85], [2.72, 5.78, 7.86], [2.72, 1.87, 7.88], [1.35, 7.72, 7.88], [4.11, 1.85, 9.77], [0.01, 3.82, 9.78], [5.47, 7.69, 9.8], [4.1, 5.77, 9.8], [1.37, 7.66, 11.7], [2.73, 1.87, 11.72], [2.74, 5.75, 11.72], [1.37, 3.84, 11.74], [4.1, 5.72, 13.64], [0.0, 7.68, 13.66], [0.0, 3.8, 13.66], [4.1, 1.89, 13.68], [1.37, 3.79, 15.58], [2.74, 5.75, 15.6], [2.74, 1.88, 15.6], [1.37, 7.71, 15.61], [4.1, 1.86, 17.51], [0.0, 3.82, 17.53], [0.0, 7.7, 17.53], [4.1, 5.78, 17.55], [1.37, 7.69, 19.45], [2.74, 1.89, 19.47], [2.74, 5.77, 19.47], [1.37, 3.85, 19.49], [4.1, 5.76, 21.39], [0.0, 7.72, 21.41], [0.0, 3.84, 21.41], [4.1, 1.92, 21.43], [1.37, 3.83, 23.33], [2.74, 5.79, 23.35], [2.74, 1.91, 23.35], [1.37, 7.75, 23.37], [4.1, 1.89, 25.27], [5.47, 3.85, 25.28], [5.46, 7.72, 25.27], [4.1, 5.8, 25.32], [1.35, 7.69, 27.17], [2.74, 1.9, 27.25], [2.74, 5.78, 27.25], [1.36, 3.86, 27.25], [3.94, 5.74, 29.3], [0.07, 7.71, 29.18], [0.0, 3.84, 29.15], [3.97, 1.93, 29.34], [0.53, 3.8, 6.64], [3.62, 5.8, 6.62], [3.58, 1.84, 6.66], [0.48, 7.72, 6.67], [1.3, 5.77, 41.2], [4.04, 7.71, 41.38], [4.04, 5.77, 38.85], [1.3, 7.71, 38.75], [1.3, 5.77, 36.26], [4.04, 7.71, 36.26], [4.03, 5.77, 33.81], [1.29, 7.71, 33.58], [1.3, 5.72, 30.96], [3.93, 7.7, 31.34], [1.3, 1.9, 41.2], [4.04, 3.83, 41.38], [4.04, 1.89, 38.85], [1.3, 3.84, 38.75], [1.3, 1.9, 36.26], [4.04, 3.84, 36.26], [4.03, 1.89, 33.8], [1.3, 3.83, 33.61], [1.31, 1.95, 30.95], [3.96, 3.85, 31.36]], "relaxed_positions_A": [[1.41, 3.8, 7.85], [2.72, 5.78, 7.86], [2.72, 1.87, 7.88], [1.35, 7.72, 7.88], [4.11, 1.85, 9.77], [0.01, 3.82, 9.78], [5.47, 7.69, 9.8], [4.1, 5.77, 9.8], [1.37, 7.66, 11.7], [2.73, 1.87, 11.72], [2.74, 5.75, 11.72], [1.37, 3.84, 11.74], [4.1, 5.72, 13.64], [0.0, 7.68, 13.66], [0.0, 3.8, 13.66], [4.1, 1.89, 13.68], [1.37, 3.79, 15.58], [2.74, 5.75, 15.6], [2.74, 1.88, 15.6], [1.37, 7.71, 15.61], [4.1, 1.86, 17.51], [0.0, 3.82, 17.53], [0.0, 7.7, 17.53], [4.1, 5.78, 17.55], [1.37, 7.69, 19.45], [2.74, 1.89, 19.47], [2.74, 5.77, 19.47], [1.37, 3.85, 19.49], [4.1, 5.76, 21.39], [0.0, 7.72, 21.41], [0.0, 3.84, 21.41], [4.1, 1.92, 21.43], [1.37, 3.83, 23.33], [2.74, 5.79, 23.35], [2.74, 1.91, 23.35], [1.37, 7.75, 23.37], [4.1, 1.89, 25.28], [5.47, 3.84, 25.28], [5.46, 7.72, 25.27], [4.1, 5.8, 25.32], [1.35, 7.69, 27.19], [2.73, 1.9, 27.27], [2.74, 5.79, 27.27], [1.35, 3.87, 27.25], [3.91, 5.75, 29.34], [0.07, 7.71, 29.2], [0.0, 3.85, 29.17], [3.95, 1.93, 29.37], [0.53, 3.8, 6.64], [3.62, 5.8, 6.62], [3.58, 1.84, 6.66], [0.48, 7.72, 6.67], [1.33, 5.78, 41.31], [4.07, 7.71, 41.49], [4.07, 5.78, 38.96], [1.34, 7.72, 38.86], [1.33, 5.78, 36.37], [4.07, 7.72, 36.37], [4.04, 5.78, 33.91], [1.3, 7.72, 33.66], [1.29, 5.75, 30.99], [3.94, 7.71, 31.41], [1.33, 1.9, 41.31], [4.07, 3.84, 41.49], [4.07, 1.9, 38.96], [1.34, 3.84, 38.86], [1.33, 1.9, 36.37], [4.07, 3.84, 36.37], [4.04, 1.9, 33.9], [1.3, 3.84, 33.67], [1.3, 1.93, 30.98], [3.96, 3.85, 31.43]], "largest_force_eV_per_A": 0.013}, "notes_on_the_results": {"warnings": ["Alone, the slab of Si₃Ge has states deep in its gap, as a face that isn't fully reconstructed does. Its bare levels, the dipole and the work may therefore be far from a real surface's, and so may the line-up where the crystals hardly bond."]}, "run_times": ["structure search with the learned potential PET-MAD and D3 (72 atoms): 153 s on 16 vCPUs (AMD EPYC).", "r²SCAN+rVV10 potentials and edges of a bulk crystal in our DFT code (4 atoms): 4 s on 16 vCPUs (AMD EPYC).", "HSE06 band edges of a bulk crystal in our DFT code (4 atoms): 7 s on 16 vCPUs (AMD EPYC).", "r²SCAN+rVV10 relaxation of a slab in our DFT code, 2 runs (20 to 72 atoms): 55 to 2,758 s each on 16 vCPUs (Intel Xeon).", "r²SCAN+rVV10 single point of a slab in our DFT code, 2 runs (20 to 72 atoms): 25 to 340 s each on 16 vCPUs (Intel Xeon).", "r²SCAN+rVV10 relaxation of a slab in our DFT code (52 atoms): 86 s on 16 vCPUs (AMD EPYC).", "r²SCAN+rVV10 single point of a slab in our DFT code (52 atoms): 39 s on 16 vCPUs (AMD EPYC)."]}